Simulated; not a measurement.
{"material": "Cmcm ZrSi₂(010) on I-42m Zr₃GeO₈(001)", "family": "metals on semiconductors and insulators", "design": {"substrate": "Zr3GeO8", "film": "ZrSi2", "fit": 1}, "method": "One abrupt interface between two stoichiometric slabs in vacuum, at 0 K, with the film strained to the substrate. Indices are on the axes of each space group's standard setting. Each crystal was relaxed beforehand in r²SCAN+rVV10 in VASP. The learned potential PET-MAD ranked its faces and endings, and with D3 chose the arrangement, and but for magnetic metals and some other magnets set the film's thinning and inner displacements and each slab's far face, which DFT holds as they are. r²SCAN+rVV10 in our DFT code (PAW, 480 eV, dipole correction) relaxed up to 6 Å on each side of the interface, and the same atoms of each slab alone, for up to three pairs of endings. The values are those of the pair with the highest work of separation less the cost of its two cuts, which is the potential's less what the bare slabs gain in DFT. That pair's bare film is then compared, by its shape, with a table, made once beforehand, of the substrates that this library's calculations relaxed for the same cut of its face. Here the most like of them lies clearly above the lowest in a cell that tiles this one, of those with no more paired anions. So the film is also started from that lowest slab, strained to fit, and relaxed and run in the same way as the search's. It ends 0.43 J/m² lower, so the work of separation, the film's bare levels and the dipole are that film's. Band edges are those of the unstrained bulk crystals in HSE06, plus any spin–orbit shift, lined up by the atoms' potentials in each slab's middle, and followed to the interface along any field there. The spin–orbit shifts of Zr₃GeO₈ are from r²SCAN in VASP.", "check_against_measurements": {"summary": "The barriers were compared with published measurements on 249 pairs, whatever face was measured and with a pair's two barriers related by its measured gap, and were 0.45 eV off for electrons and 0.53 for holes (root mean square), with the largest misses on wide gaps. Their differences between two substrates under one metal beat predicting none, though for electrons only narrowly without the gaps of over 5 eV, but those between two metals on one substrate didn't: they were 0.44 eV off against 0.38, though 70% of those measured at 0.2 eV or more had the right sign. The works were compared with those of 62 pairs, mostly from liquid drops on ceramics or glass and then raised by 28% (the median by which the solid metals' calculated surface energies exceed their liquids' measured surface tensions), and were 0.76 J/m² too high on average, most of all on nitrides, SiC and diamond, and their differences were worse than predicting none (1.04 against 0.54 J/m²). The dipole is unchecked. Where two metals' barriers were calculated to differ by 0.65 eV or more, the measured difference was typically a third of that, so a ranking of metals is the calculation's, and may not hold in real contacts. The 25 electron barriers that were calculated at 0.6 eV or less, with 1.5 eV or more for holes, were 0.5 eV too low on average. About a fifth of the library was added after this comparison: most of its magnets, ordered alloys and semimetals, every crystal of over 24 atoms, and those with Pr, Nd or a noble gas. Eleven electron barriers with those metals, seven of them Cr's, were then 0.77 eV off, or 0.43 without Cr on BN, which was 2.2 eV too low. Three more were stopped unfinished.", "properties": {"electron barrier": {"bar": "missed, with an error in a change of substrate of 0.63 eV, against a bar of 0.40 and 1.31 for predicting no change", "least_change_taken_as_resolved": "0.65 eV"}, "hole barrier": {"bar": "missed, with an error in a change of substrate of 0.80 eV, against a bar of 0.40 and 1.71 for predicting no change", "least_change_taken_as_resolved": "0.8 eV"}}, "failed": {"a barrier's change between two metals on one substrate": "an error of 0.44 eV, against a bar of 0.40 and 0.38 for predicting no change", "work of separation": "an error in a change of 1.04 J/m², against a bar of 0.45 and 0.54 for predicting no change"}}, "known_limit": "Against measurements of liquid metals on crystals with a gap, this method's works of separation did worse than predicting no change. They are those of ideal, clean faces, and can be many times the measured ones, above all on diamond, SiC and nitrides. Our DFT code often warns that a k-mesh, which is shifted off Γ, lacks the crystal's symmetry. For 107 bulk crystals with that warning, the HSE06 gaps were within 0.1 eV of VASP's. Its effect on the slabs is untested.", "warnings": ["Nothing tests how far the two crystals would react in time, or whether this interface could be grown. Other faces, endings or oxygen contents can give very different values."], "caution": "Some of these results are doubtful; see the notes after them.", "substrate": {"formula": "Zr3GeO8", "space_group": "I-42m", "lattice_lengths_A": [5.009, 5.009, 10.454], "face": "(001)", "cells_in_the_ending": 1, "outer_planes_before_relaxing": "O₂, ZrGe at 0.9 Å, O₂ at 1.9 Å, O₂ at 2.6 Å", "on_the_relaxed_bare_face": "each element's outermost atom lies at a depth of 0.0 Å for O, 0.7 Å for Ge and 0.9 Å for Zr", "hse06_gap_eV": 5.72, "r2scan_rvv10_gap_without_spin_orbit_coupling_eV": 4.58, "spin_orbit_coupling_included": true, "bare_ionisation_energy_eV": 8.66, "bare_electron_affinity_eV": 2.94}, "film": {"formula": "ZrSi2", "space_group": "Cmcm", "lattice_lengths_A": [3.682, 14.811, 3.664], "face": "(010)", "cells_in_the_ending": 1, "outer_planes_before_relaxing": "Zr, Si at 0.8 Å, Si at 2.3 Å", "on_the_relaxed_bare_face": "each element's outermost atom lies at a depth of 0.0 Å for Si and 0.9 Å for Zr", "note": "The lattice lengths are the unstrained crystal's, and the bare levels the strained film's.", "bare_work_function_eV": 4.77}, "fit": "2 cells of ZrSi₂(010) on 1 of Zr₃GeO₈(001), with [10-1] along [100], in 25.1 Å² and 72 atoms; the film is strained by −3.3% and −3.8% in the plane and +3.3% along its normal", "values": {"electron_barrier_eV": 0.68, "hole_barrier_eV": 5.03, "work_of_separation_J_per_m2": 2.02, "shortest_distance_across_A": 2.14, "interface_dipole_eV": 1.15}, "standard_errors": {"electron_barrier_eV": 0.02, "hole_barrier_eV": 0.02, "work_of_separation_J_per_m2": 0.05, "shortest_distance_across_A": 0.01, "interface_dipole_eV": 0.1}, "definitions": {"electron_barrier_eV": "The substrate's conduction edge less the Fermi level.", "hole_barrier_eV": "The Fermi level less the substrate's valence edge.", "work_of_separation_J_per_m2": "The energy to part the interface into two relaxed slabs, with the film still strained.", "shortest_distance_across_A": "The shortest distance between an atom of the substrate and one of the film.", "interface_dipole_eV": "How far joining raises the film's levels against the substrate's, from where a common vacuum level puts them.", "standard_errors": "Rough allowances for tied endings or joined cells, a field in a slab, charge in r²SCAN's bands or a semimetal's gap on the k-mesh. They aren't statistical, and leave out the method's own error."}, "search": ["the learned potential PET-MAD, with D3's dispersion, relaxed 64 placings of 6 pairs of endings, and has a work of separation of 2.66 J/m² for this one, against its own bare slabs", "Zr₃GeO₈ ends, before relaxing and in one cell of its face, in O₂, ZrGe at 0.9 Å, O₂ at 1.9 Å, O₂ at 2.6 Å", "ZrSi₂ ends, before relaxing and in one cell of its face, in Zr, Si at 0.8 Å, Si at 2.3 Å"], "other_endings": ["with Zr₃GeO₈ ending in O₂, Zr₂ at 1.0 Å, O₂ at 1.9 Å, O₂ at 2.6 Å, the search's own cells rank 0.09 J/m² behind in the same DFT, and that pair was taken no further", "with ZrSi₂ ending in Si, Zr at 0.8 Å, Si₂ at 2.9 Å, the search's own cells rank 0.43 J/m² behind in the same DFT, and that pair was taken no further", "another pair of endings ties with the first, in this ranking or in the potential's alone, so its values could have come first"], "bonding": "shortest distance across 2.14 Å (Zr–O, the film's atom first); contacts within 1.17 times their covalent radii and 0.7 Å of both atoms' shortest: Zr–O 8.0 per nm² at 2.14 Å", "structure": {"cell_A": [[5.009, 0.0, 0.0], [0.0, 5.009, 0.0], [0.0, 0.0, 50.4]], "symbols": "O O Zr Zr O O O O Zr Ge O O O O Zr Zr O O O O Zr Ge O O O O Zr Zr O O O O Zr Ge O O O O Zr Zr O O O O Zr Ge O O Si Si Zr Si Si Zr Si Si Zr Si Si Zr Si Si Zr Si Si Zr Si Si Zr Si Si Zr", "substrate_atoms": 48, "positions_from_the_learned_potential_A": [[1.16, 1.18, 7.55], [3.84, 3.85, 7.55], [5.0, 2.51, 8.51], [2.5, 0.01, 8.51], [3.5, 1.51, 9.4], [1.5, 3.51, 9.4], [1.07, 1.08, 10.23], [3.94, 3.93, 10.23], [2.5, 2.51, 11.11], [5.01, 0.0, 11.14], [1.08, 3.93, 12.05], [3.93, 1.08, 12.05], [3.49, 3.49, 12.79], [1.52, 1.52, 12.79], [2.5, 0.0, 13.75], [0.0, 2.5, 13.75], [0.99, 4.02, 14.7], [4.02, 0.99, 14.7], [3.57, 3.57, 15.42], [1.44, 1.44, 15.42], [0.0, 0.0, 16.36], [2.5, 2.5, 16.36], [3.57, 1.44, 17.3], [1.44, 3.57, 17.3], [0.99, 0.99, 18.02], [4.02, 4.02, 18.02], [0.0, 2.5, 18.97], [2.5, 0.0, 18.97], [3.49, 1.52, 19.92], [1.52, 3.49, 19.92], [1.07, 1.07, 20.65], [3.94, 3.94, 20.65], [2.5, 2.5, 21.59], [0.0, 0.0, 21.59], [1.06, 3.95, 22.56], [3.95, 1.06, 22.57], [3.48, 3.48, 23.3], [1.53, 1.53, 23.3], [2.5, 5.01, 24.19], [0.0, 2.51, 24.19], [1.0, 4.01, 25.17], [3.97, 1.04, 25.18], [3.58, 3.63, 26.04], [1.37, 1.43, 26.03], [4.99, 0.02, 26.79], [2.48, 2.52, 26.88], [3.59, 1.42, 27.74], [1.38, 3.63, 27.73], [5.01, 2.53, 42.84], [2.5, 2.53, 42.85], [3.75, 3.78, 40.62], [3.75, 1.28, 39.8], [5.0, 0.02, 38.25], [5.0, 2.53, 37.37], [1.24, 3.78, 35.19], [3.75, 3.78, 35.2], [2.49, 2.53, 33.04], [5.0, 2.53, 32.12], [3.71, 3.74, 30.56], [1.19, 3.83, 29.85], [2.5, 0.03, 42.84], [5.0, 0.02, 42.85], [1.25, 1.28, 40.62], [1.24, 3.78, 39.8], [2.49, 2.53, 38.25], [2.49, 0.02, 37.37], [3.75, 1.27, 35.19], [1.24, 1.27, 35.2], [5.0, 0.02, 33.03], [2.49, 0.02, 32.12], [1.28, 1.32, 30.56], [3.8, 1.23, 29.86]], "relaxed_positions_A": [[1.16, 1.18, 7.55], [3.84, 3.85, 7.55], [5.0, 2.51, 8.51], [2.5, 0.01, 8.51], [3.5, 1.51, 9.4], [1.5, 3.51, 9.4], [1.07, 1.08, 10.23], [3.94, 3.93, 10.23], [2.5, 2.51, 11.11], [5.01, 0.0, 11.14], [1.08, 3.93, 12.05], [3.93, 1.08, 12.05], [3.49, 3.49, 12.79], [1.52, 1.52, 12.79], [2.5, 0.0, 13.75], [0.0, 2.5, 13.75], [0.99, 4.02, 14.7], [4.02, 0.99, 14.7], [3.57, 3.57, 15.42], [1.44, 1.44, 15.42], [0.0, 0.0, 16.36], [2.5, 2.5, 16.36], [3.57, 1.44, 17.3], [1.44, 3.57, 17.3], [0.99, 0.99, 18.02], [4.02, 4.02, 18.02], [0.0, 2.5, 18.97], [2.5, 0.0, 18.97], [3.49, 1.52, 19.92], [1.52, 3.49, 19.92], [1.07, 1.07, 20.65], [3.94, 3.94, 20.65], [2.5, 2.5, 21.59], [0.0, 0.0, 21.59], [1.07, 3.94, 22.51], [3.94, 1.07, 22.51], [3.49, 3.49, 23.27], [1.52, 1.52, 23.27], [2.5, 5.01, 24.2], [0.0, 2.51, 24.2], [1.02, 3.99, 25.14], [3.96, 1.05, 25.14], [3.6, 3.63, 25.98], [1.38, 1.41, 25.98], [5.0, 0.01, 26.81], [2.49, 2.52, 26.82], [3.58, 1.43, 27.7], [1.4, 3.61, 27.7], [5.0, 2.53, 42.84], [2.5, 2.53, 42.84], [3.75, 3.78, 40.62], [3.75, 1.27, 39.79], [5.0, 0.02, 38.25], [5.0, 2.52, 37.36], [1.24, 3.78, 35.19], [3.75, 3.78, 35.19], [2.49, 2.52, 32.99], [5.0, 2.52, 32.11], [3.69, 3.72, 30.54], [1.18, 3.84, 29.82], [2.5, 0.03, 42.84], [5.0, 0.02, 42.84], [1.24, 1.27, 40.62], [1.24, 3.78, 39.79], [2.49, 2.52, 38.25], [2.49, 0.02, 37.36], [3.75, 1.27, 35.19], [1.24, 1.27, 35.19], [5.0, 0.02, 33.01], [2.49, 0.02, 32.11], [1.29, 1.32, 30.54], [3.81, 1.21, 29.82]], "largest_force_eV_per_A": 0.028}, "notes_on_the_results": {"warnings": ["Alone, the slab of ZrSi₂ has rearranged, moving an atom of Si by 1.7 Å. Its bare levels are that slab's, and the work is measured against it.", "The joined cell is the search's own, and wasn't started again from the lower bare film, so it may not be the lowest. A lower one would have a higher work, and could have another line-up and dipole.", "The comparison with measurements had each search's own bare slabs and joined cell, so it doesn't test a work that is found this way."]}, "run_times": ["structure search with the learned potential PET-MAD and D3 (72 atoms): 214 s on 16 vCPUs (AMD EPYC).", "r²SCAN+rVV10 potentials and edges of a bulk crystal in our DFT code (12 atoms): 9 s on 16 vCPUs (Intel Xeon).", "HSE06 band edges of a bulk crystal in our DFT code (12 atoms): 13 s on 16 vCPUs (AMD EPYC).", "r²SCAN+rVV10 relaxation of a slab in our DFT code, 7 runs (24 to 72 atoms): 26 to 382 s each on 16 vCPUs (AMD EPYC, Intel Xeon).", "r²SCAN+rVV10 single point of a slab in our DFT code, 7 runs (24 to 72 atoms): 18 to 102 s each on 16 vCPUs (AMD EPYC).", "r²SCAN+rVV10 relaxation of a slab in our DFT code (24 atoms): 71 s on 16 vCPUs (AMD EPYC).", "r²SCAN+rVV10 relaxation of the film that starts from the table's slab in our DFT code (24 atoms): 82 s on 16 vCPUs (Intel Xeon).", "r²SCAN+rVV10 single point of the film that starts from the table's slab in our DFT code (24 atoms): 24 s on 16 vCPUs (Intel Xeon).", "HSE06 band edges of Zr₃GeO₈, at listed points and over the zone, in our DFT code (12 atoms): 20 s on 16 vCPUs (AMD EPYC)."]}